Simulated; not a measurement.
{"series": "Interstitials diffusing along the (-111) twin boundary of HfO2 (monoclinic)", "what_changes": "the moving element or its charge", "about": "These values are gathered from the members' own records, and the series may have further members that aren't given here. A pair of members is compared in the methods that have both. The methods disagree on it if two put it in opposite orders, each by more than any stated margin, and it's otherwise too close to tell if one is within that margin. Signs are counted likewise. A percentage is null where the mean size is within the margin. Agreement between methods doesn't show that they're right.", "quantities": [{"quantity": "migration barrier in the easiest direction, in eV", "methods_and_checks": ["r²SCAN forms and saddles in the DFT code, from a learned potential's search, with the other methods as single points on those structures, scaled to their own lattices. They're at 0 K, with one defect in a small periodic cell. Each migration barrier counts from the lowest state in its own cell, so a boundary that binds the mover can have a higher one than the crystal and still carry more. A migration barrier leaves out the cost of forming the defect. A charged cell has no correction for its images. No antisites were sought. DD-PBE0 is a dielectric-dependent hybrid, whose share of exact exchange, 0.22, is one over r²SCAN's electronic permittivity of the host. This sort missed its lab check, of migration barriers in oxides. The mean error of r²SCAN was 2.69 eV for 6 measured activation energies, none in HfO₂ (75% of their size, with all of ours too low). Differences between movers in one oxide were off by 2.33 eV, or 166% of their measured size. A measured one can include the cost of forming the defect, which a migration barrier doesn't."], "members": [{"member": "H as an interstitial, at charge +1", "r²SCAN": 1.28, "HSE06": 1.28, "DD-PBE0": 1.28, "PBEsol": 1.17}, {"member": "H as an interstitial, at charge -1", "note": "For H as an interstitial, at the boundary: its route along [101] passes a form with an atom on another element's site, and such routes weren't sought systematically.", "r²SCAN": 2.13, "HSE06": 2.14, "DD-PBE0": 2.13, "PBEsol": 2.03}, {"member": "the O interstitial, at charge -2", "note": "For the O interstitial, at the boundary: the two grains differ in potential, which draws its charge to one side, and which a real boundary's space charge would partly screen. For the O interstitial, at the boundary: its highest hop along [101] moves 5 atoms at once, by 9.5 Å in all, in a cell only 11.9 Å wide, so its barrier may depend on that width.", "r²SCAN": 1.17, "HSE06": 1.19, "DD-PBE0": 1.18, "PBEsol": 1.09}, {"member": "the O interstitial, at charge 0", "r²SCAN": 2.12, "HSE06": 2.39, "DD-PBE0": 2.35, "PBEsol": 1.97}, {"member": "Cu as an interstitial, at charge +1", "r²SCAN": 2.16, "HSE06": 2.23, "DD-PBE0": 2.2, "PBEsol": 2.12}, {"member": "Cu as an interstitial, at charge +2", "note": "For Cu as an interstitial, at the boundary: the two grains differ in potential, which draws its charge to one side, and which a real boundary's space charge would partly screen.", "r²SCAN": 2.67, "HSE06": 2.86, "DD-PBE0": 2.81, "PBEsol": 2.46}, {"member": "the Hf interstitial, at charge +4", "note": "For the Hf interstitial, at the boundary: the two grains differ in potential, which draws its charge to one side, and which a real boundary's space charge would partly screen.", "r²SCAN": 2.56, "HSE06": 2.49, "DD-PBE0": 2.48, "PBEsol": 2.48}], "agreement": {"margin": 0.05, "all methods": {"on_each_member's_sign": {"agree": 7, "disagree": 0}, "on_each_pair's_order": {"agree": 17, "disagree": 2, "too_close_to_tell": 2}}, "HSE06 against r²SCAN": {"on_each_member's_sign": {"agree": 7, "disagree": 0}, "on_each_pair's_order": {"agree": 18, "disagree": 0, "too_close_to_tell": 3}, "mean_difference": 0.07, "mean_absolute_difference_as_percent_of_the_mean_size": 4.5, "mean_absolute_difference_in_changes_between_members_as_percent_of_their_mean_size": 20.6}, "DD-PBE0 against r²SCAN": {"on_each_member's_sign": {"agree": 7, "disagree": 0}, "on_each_pair's_order": {"agree": 18, "disagree": 0, "too_close_to_tell": 3}, "mean_difference": 0.0486, "mean_absolute_difference_as_percent_of_the_mean_size": 3.5, "mean_absolute_difference_in_changes_between_members_as_percent_of_their_mean_size": 17.6}, "PBEsol against r²SCAN": {"on_each_member's_sign": {"agree": 7, "disagree": 0}, "on_each_pair's_order": {"agree": 17, "disagree": 0, "too_close_to_tell": 4}, "mean_difference": -0.11, "mean_absolute_difference_as_percent_of_the_mean_size": 5.5, "mean_absolute_difference_in_changes_between_members_as_percent_of_their_mean_size": 9.6}}}, {"quantity": "migration barrier in the easiest direction less the perfect crystal's, in eV", "methods_and_checks": ["r²SCAN forms and saddles in the DFT code, from a learned potential's search, with the other methods as single points on those structures, scaled to their own lattices. They're at 0 K, with one defect in a small periodic cell. Each migration barrier counts from the lowest state in its own cell, so a boundary that binds the mover can have a higher one than the crystal and still carry more. A migration barrier leaves out the cost of forming the defect. A charged cell has no correction for its images. No antisites were sought. DD-PBE0 is a dielectric-dependent hybrid, whose share of exact exchange, 0.22, is one over r²SCAN's electronic permittivity of the host. This sort missed its lab check, of migration barriers in oxides. The mean error of r²SCAN was 2.69 eV for 6 measured activation energies, none in HfO₂ (75% of their size, with all of ours too low). Differences between movers in one oxide were off by 2.33 eV, or 166% of their measured size. A measured one can include the cost of forming the defect, which a migration barrier doesn't."], "members": [{"member": "H as an interstitial, at charge +1", "r²SCAN": 0.75, "HSE06": 0.75, "DD-PBE0": 0.75, "PBEsol": 0.66}, {"member": "H as an interstitial, at charge -1", "note": "For H as an interstitial, at the boundary: its route along [101] passes a form with an atom on another element's site, and such routes weren't sought systematically.", "r²SCAN": 0.5, "HSE06": 0.51, "DD-PBE0": 0.51, "PBEsol": 0.47}, {"member": "the O interstitial, at charge -2", "note": "For the O interstitial, at the boundary: the two grains differ in potential, which draws its charge to one side, and which a real boundary's space charge would partly screen. For the O interstitial, at the boundary: its highest hop along [101] moves 5 atoms at once, by 9.5 Å in all, in a cell only 11.9 Å wide, so its barrier may depend on that width.", "r²SCAN": 0.94, "HSE06": 0.95, "DD-PBE0": 0.94, "PBEsol": 0.87}, {"member": "the O interstitial, at charge 0", "r²SCAN": 1.23, "HSE06": 1.15, "DD-PBE0": 1.15, "PBEsol": 1.22}, {"member": "Cu as an interstitial, at charge +1", "r²SCAN": 0.3, "HSE06": 0.33, "DD-PBE0": 0.33, "PBEsol": 0.31}, {"member": "Cu as an interstitial, at charge +2", "note": "For Cu as an interstitial, at the boundary: the two grains differ in potential, which draws its charge to one side, and which a real boundary's space charge would partly screen.", "r²SCAN": -0.51, "HSE06": -0.48, "DD-PBE0": -0.48, "PBEsol": -0.47}, {"member": "the Hf interstitial, at charge +4", "note": "For the Hf interstitial, at the boundary: the two grains differ in potential, which draws its charge to one side, and which a real boundary's space charge would partly screen.", "r²SCAN": 0.28, "HSE06": 0.21, "DD-PBE0": 0.22, "PBEsol": 0.29}], "agreement": {"margin": 0.05, "all methods": {"on_each_member's_sign": {"agree": 7, "disagree": 0}, "on_each_pair's_order": {"agree": 20, "disagree": 0, "too_close_to_tell": 1}}, "HSE06 against r²SCAN": {"on_each_member's_sign": {"agree": 7, "disagree": 0}, "on_each_pair's_order": {"agree": 20, "disagree": 0, "too_close_to_tell": 1}, "mean_difference": -0.01, "mean_absolute_difference_as_percent_of_the_mean_size": 5.1, "mean_absolute_difference_in_changes_between_members_as_percent_of_their_mean_size": 7.7}, "DD-PBE0 against r²SCAN": {"on_each_member's_sign": {"agree": 7, "disagree": 0}, "on_each_pair's_order": {"agree": 20, "disagree": 0, "too_close_to_tell": 1}, "mean_difference": -0.01, "mean_absolute_difference_as_percent_of_the_mean_size": 4.7, "mean_absolute_difference_in_changes_between_members_as_percent_of_their_mean_size": 7.4}, "PBEsol against r²SCAN": {"on_each_member's_sign": {"agree": 7, "disagree": 0}, "on_each_pair's_order": {"agree": 20, "disagree": 0, "too_close_to_tell": 1}, "mean_difference": -0.02, "mean_absolute_difference_as_percent_of_the_mean_size": 5.8, "mean_absolute_difference_in_changes_between_members_as_percent_of_their_mean_size": 8.4}}}]}